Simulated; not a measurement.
{"property": "ideal shear strength", "host": "InP", "host_structure": "zinc-blende", "load": "shear on (1 1 1) along [1 1 -2]", "guest": "Sc on 1 of 8 In sites", "cell": "In7ScP8", "series": ["The ideal strength of zinc-blende InP in shear on (1 1 1) along [1 1 -2], with a guest on 1 of 8 In sites", "The ideal strength of zinc-blende InP in shear on (1 1 1) along [1 1 -2], by its share of Sc on In sites"], "definition": "The crystal's (1 1 1) planes, whose normal is z, are sheared evenly towards [1 1 -2], which is x, with its atoms and the other five stresses relaxed. The guests form an ordered, neutral superlattice, whether or not so much would dissolve. Its planes of guests can set the peak, so a random solution's strength may be quite different. The ideal strength is the first peak of the true stress against the engineering strain, along a path that keeps the cell's periodicity and the symmetry that the load leaves. It is an upper bound for a crystal with no defects, and real ones usually fail far below it. But where a guest's first peak comes at under 65% of the strain of the pure host's, its path is followed on, and a clearly higher peak is given in its place, unless the cell keeps a strain of over 5% along the load, or a change in energy of over 0.2 eV, once it's unloaded from there.", "method": "r²SCAN, PBEsol and RPBE each relaxed the crystal and followed its own path, in VASP 6.6.1 (a patched build), in a cell of 16 atoms with 216 k-points and Gaussian smearing of 0.1 eV. All values are from plane waves to 600 eV and the PAW datasets In_d_GW, Sc_sv_GW and P_h. Stresses were corrected for the basis's Pulay stress. An optimiser of ours relaxed whatever the load's symmetry leaves free, until what was left should change the stress by about 1% or 0.02 GPa, though a point, even the peak, can be some 6% high where the crystal is about to give way. The highest point was then nudged, within that symmetry, and relaxed again more tightly. A fall of under 2% or 0.1 GPa isn't counted as a peak. The peak is the highest calculated point, so its strain can be off by half a step, and its stress can be about 2% low. HSE06 is a single point at r²SCAN's peak, on 8 k-points. Its stress is the slope of its energy along that path, with r²SCAN's change to the finer mesh added, so it only estimates its own peak. The runs had no spin, and at the highest stress a start from parallel moments found no lower state. With no load, the cell was also relaxed from a shake, which found nothing over 0.015 eV lower. It was then relaxed with each unlike bond of the guest pulled open by 1 Å, which found nothing over 0.01 eV lower. The pure host's path, on its own usual k-mesh, was tested near its highest stress, and further back if it was unstable there. The test took the phonons by finite displacements (Phonopy), at the 16 wavevectors of a supercell of 32 atoms with 48 k-points, and long waves in every direction from the elastic constants under that stress. It misses instabilities at other wavevectors, and any that has healed by that strain. Wavevectors are in the conventional cell's reciprocal vectors. Gaps are those on the k-mesh. There is no spin–orbit coupling, zero-point motion or temperature.", "known_errors": "Values of this sort haven't been checked against measurements. In a sample of cases, a finer k-mesh with less smearing moved most peaks by under 1%, but several metals' by up to 7%. Where a curve pauses, the mesh can also decide whether that pause counts as the first peak, and so change the value severalfold. Single points in a second code, our DFT code, on the same structures gave most peak stresses within 2%, and all over 1 GPa within 6%. Where PBEsol's peak was estimated in the same way as HSE06's, as a test, it missed that functional's own by 1% at the median, but by over 10% in a few cases.", "doubts": ["Some of these results are doubtful; see the notes after them."], "peak_stress_GPa": {"r2SCAN": 3.52, "PBEsol": 2.68, "RPBE": 3.19, "HSE06": 3.75}, "agreement": "The methods span 1.07 GPa, or 33% of their mean size.", "strain_at_the_peak_percent": {"r2SCAN": 39.4, "PBEsol": 20.3, "RPBE": 25.9}, "how_the_path_ends": {"r2SCAN": "The stress has a first peak of 3.16 GPa at a strain of 22.8%, where the guest probably rearranges, and then climbs higher. The stress falls steeply or the crystal gives way between the peak and a strain of 40.2%. Unloaded from the later peak, the cell returns to its unstrained shape and energy.", "PBEsol": "The stress passes through a smooth peak. Followed on to a strain of 40.2%, it didn't climb clearly higher.", "RPBE": "The stress passes through a smooth peak."}, "earlier_instability": "Whether a distortion that the path forbids sets in earlier wasn't tested. In r²SCAN, in the pure host, no tested phonon or long wave is clearly unstable at a strain of 31.5%, where the stress is 96% of its highest.", "pure_host_peak_stress_on_the_same_k_points_GPa": {"r2SCAN": 4.76, "PBEsol": 3.98, "RPBE": 4.41}, "change_from_the_pure_host_percent": {"r2SCAN": -26.1, "PBEsol": -32.7, "RPBE": -27.7}, "agreement_on_the_change": "The methods agree on the sign. They span 6.6 percentage points, or 23% of their mean size.", "unstrained_crystal": {"space_group": "F-43m (216)", "conventional_cell_to_which_the_indices_refer_as_a_mean_over_the_supercell": {"r2SCAN": {"a_ang": 5.912}, "PBEsol": {"a_ang": 5.882}, "RPBE": {"a_ang": 6.016}}, "volume_that_the_guest_adds_good_to_about_1_r2SCAN_ang3": 1.1, "structure_r2SCAN": {"cell_ang": [[-2.413, 4.18, 6.826], [-2.413, -4.18, 6.826], [4.827, 0.0, 6.826]], "atoms_ang": ["P 0.000 0.000 2.553", "In 2.407 0.000 3.417", "P 2.420 0.000 5.975", "In -1.204 -2.085 3.417", "P -1.210 -2.096 5.975", "In 1.204 -2.085 6.822", "P 1.207 -2.091 9.385", "In -1.204 2.085 3.417", "P -1.210 2.096 5.975", "In 1.204 2.085 6.822", "P 1.207 2.091 9.385", "In -2.407 0.000 6.822", "P -2.415 0.000 9.385", "In 0.000 0.000 10.239", "P 0.000 0.000 12.800", "Sc 0.000 0.000 0.000"]}}, "path_r2SCAN": {"columns": ["strain_percent", "stress_GPa", "energy_meV_per_atom", "volume_change_percent", "strain_along_z_percent", "the_In–P_bond_that_stretches_most_ang", "gap_eV"], "rows": ["0.0 | 0.0 | 0.0 | 0.0 | 0.0 | 2.564 | 1.37", "1.4 | 0.32 | 0.4 | 0.0 | 0.0 | 2.566 | 1.33", "3.5 | 0.76 | 2.2 | 0.0 | 0.0 | 2.57 | 1.27", "7.0 | 1.43 | 8.5 | -0.2 | 0.0 | 2.576 | 1.16", "10.5 | 2.0 | 18.3 | -0.4 | 0.0 | 2.582 | 1.05", "14.0 | 2.47 | 31.3 | -0.7 | -0.1 | 2.588 | 0.95", "17.5 | 2.86 | 46.8 | -1.2 | -0.2 | 2.596 | 0.84", "21.0 | 3.11 | 64.2 | -1.8 | -0.3 | 2.606 | 0.67", "22.8 | 3.16 | 73.3 | -2.2 | -0.3 | 2.615 | 0.59", "23.6 | 3.16 | 77.9 | -2.4 | -0.4 | 2.621 | 0.56", "24.5 | 2.98 | 82.4 | -3.0 | -0.4 | 2.633 | 0.57", "28.0 | 2.26 | 94.4 | -6.0 | -0.9 | 2.716 | 0.45", "31.5 | 2.71 | 108.3 | -6.6 | -1.1 | 2.735 | 0.28", "35.0 | 3.14 | 124.8 | -7.2 | -1.4 | 2.755 | 0.14", "38.5 | 3.49 | 143.5 | -7.8 | -1.7 | 2.778 | 0.06", "38.9 | 3.51 | 146.0 | -7.9 | -1.7 | 2.793 | 0.03", "39.4 | 3.52 | 148.7 | -8.1 | -1.5 | 2.831 | 0.0"]}, "path_PBEsol_strain_percent_and_stress_GPa": "0.0 0.0; 1.4 0.28; 3.5 0.7; 7.0 1.31; 10.5 1.82; 14.0 2.25; 17.5 2.56; 19.2 2.66; 20.3 2.68; 21.0 2.67; 21.9 2.59; 22.8 1.06; 24.5 1.33", "path_RPBE_strain_percent_and_stress_GPa": "0.0 0.0; 1.4 0.29; 3.5 0.71; 7.0 1.33; 10.5 1.88; 14.0 2.34; 17.5 2.72; 21.0 3.01; 24.5 3.18; 25.4 3.17; 25.9 3.19; 26.2 3.18; 27.1 3.06; 28.0 2.27", "at_the_highest_stress_r2SCAN": {"space_group": "Cm (8)", "stresses_xx_yy_zz_yz_xz_xy_GPa_tension_positive": [0.0, 0.0, -0.01, 0.0, 3.52, 0.0], "bonds_in_the_cell_with_their_lengths_unstrained_and_here_ang": ["2 In–P: 2.56 to 2.83", "3 In–P: 2.56 to 2.73", "1 Sc–P: 2.55 to 2.67", "1 In–P: 2.56 to 2.68", "3 Sc–P: 2.55 to 2.66", "2 In–P: 2.56 to 2.60", "2 In–P: 2.56 to 2.59", "4 more sets", "2 In–P: 2.56 to 2.53", "2 In–P: 2.56 to 2.52", "2 In–P: 2.56 to 2.50"], "new_neighbours_ang": ["2 Sc–P: 2.84"], "structure": {"cell_ang": [[0.468, 4.244, 6.721], [0.468, -4.244, 6.721], [7.128, 0.0, 6.721]], "atoms_ang": ["P 1.245 0.000 2.557", "In 3.712 0.000 3.163", "P 4.558 0.000 5.557", "In 0.359 -2.123 3.645", "P 1.077 -2.329 6.120", "In 3.607 -2.154 6.579", "P 5.086 -2.033 8.869", "In 0.359 2.123 3.645", "P 1.077 2.329 6.120", "In 3.607 2.154 6.579", "P 5.086 2.033 8.869", "In 0.473 0.000 6.802", "P 1.587 0.000 9.236", "In 4.031 0.000 10.018", "P 5.141 0.000 12.346", "Sc -0.683 0.000 0.712"]}}, "gaps_there_on_HSE06's_mesh_eV": {"HSE06": 0.17, "r2SCAN": 0.0}, "notes_on_the_results": {"doubts": ["HSE06's estimate is rough, since on its coarser k-mesh the same estimate of r²SCAN's own stress is 16% off.", "In r²SCAN the structure changes abruptly, or the stress dips, just past 22.8% strain and 3.16 GPa, so its highest stress may be another form's.", "The functionals peak at very different strains, so they may not fail in the same way."]}, "run_times": ["r²SCAN relaxation of the crystal, in VASP, 2 runs (2 atoms): 41 to 186 s each on 16 vCPUs (AMD EPYC, Intel Xeon).", "r²SCAN relaxations of the crystal with its guest, in VASP (16 atoms): 1,224 s on 32 vCPUs (AMD EPYC).", "r²SCAN relaxation of the crystal, in VASP, 3 runs (16 atoms): 2,114 to 13,373 s each on 32 vCPUs (AMD EPYC, Intel Xeon).", "r²SCAN relaxations along the path, in VASP, 14 runs (16 atoms): 777 to 7,336 s each on 32 vCPUs (AMD EPYC, Intel Xeon).", "r²SCAN relaxations along the path, in VASP, 7 runs (2 atoms): 278 to 1,731 s each on 16 vCPUs (AMD EPYC, Intel Xeon).", "r²SCAN phonons and stiffness of the unstrained crystal, in VASP (32 atoms): 2,566 s on 32 vCPUs (AMD EPYC).", "r²SCAN phonons and stiffness of the strained crystal, in VASP (32 atoms): 9,819 s on 32 vCPUs (Intel Xeon).", "r²SCAN single point at the peak, and a trial of moments, in VASP (16 atoms): 1,208 s on 32 vCPUs (Intel Xeon).", "HSE06 single point at the peak, in VASP (16 atoms): 2,945 s on 32 vCPUs (AMD EPYC).", "r²SCAN single point at the peak, in VASP (16 atoms): 87 s on 32 vCPUs (Intel Xeon).", "PBEsol relaxation of the crystal, in VASP (16 atoms): 411 s on 32 vCPUs (AMD EPYC).", "PBEsol relaxations along the path, in VASP, 15 runs (16 atoms): 1,226 to 6,056 s each on 32 vCPUs (AMD EPYC, Intel Xeon).", "PBEsol relaxation of the crystal, in VASP (2 atoms): 33 s on 16 vCPUs (AMD EPYC).", "PBEsol relaxations along the path, in VASP (2 atoms): 707 s on 16 vCPUs (AMD EPYC).", "RPBE relaxation of the crystal, in VASP (16 atoms): 456 s on 32 vCPUs (AMD EPYC).", "RPBE relaxations along the path, in VASP, 6 runs (16 atoms): 1,120 to 2,674 s each on 32 vCPUs (AMD EPYC).", "RPBE relaxation of the crystal, in VASP (2 atoms): 25 s on 16 vCPUs (Intel Xeon).", "RPBE relaxations along the path, in VASP (2 atoms): 771 s on 16 vCPUs (AMD EPYC)."]}